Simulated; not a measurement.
{"material": "P6₃/mmc TlInS₂(0001) on Ibam Ba₂ZnAs₂(110)", "family": "junctions of semiconductors and insulators", "design": {"substrate": "Ba2ZnAs2", "film": "TlInS2", "fit": 1}, "method": "One abrupt interface between two stoichiometric slabs in vacuum, at 0 K, with the film strained to the substrate. Indices are on the axes of each space group's standard setting. Each crystal was relaxed beforehand in r²SCAN+rVV10 in VASP. The learned potential PET-MAD ranked its faces and endings, and with D3 chose the arrangement, and but for magnetic metals and some other magnets set the film's thinning and inner displacements and each slab's far face, which DFT holds as they are. r²SCAN+rVV10 in our DFT code (PAW, 480 eV, dipole correction) relaxed up to 6 Å on each side of the interface, and the same atoms of each slab alone, for up to three pairs of endings. The values are those of the pair with the highest work of separation less the cost of its two cuts, which is the potential's less what the bare slabs gain in DFT. Band edges are those of the unstrained bulk crystals in HSE06, plus any spin–orbit shift from r²SCAN in VASP, lined up by the atoms' potentials in each slab's middle, and followed to the interface along any field there.", "check_against_measurements": {"summary": "The valence offsets were compared with published measurements on 103 pairs, whatever face was measured, and the conduction offsets on 40, many of them derived from measured gaps. They were 0.91 and 0.93 eV off (root mean square). Half of the valence offsets were within 0.38 eV, but 19 missed by over 1 eV, and the worst by 3.9 eV. Sorted afterwards, those with a face that is said to be made neutral by a partly filled plane, or with a warning of a field, did no better than predicting no change, and those with a gap of over 6 eV were about 1.2 eV off. The work and the dipole are unchecked. About a fifth of the library was added after this comparison: most of its magnets, ordered alloys and semimetals, every crystal of over 24 atoms, and those with Pr, Nd or a noble gas.", "properties": {"valence offset": {"bar": "missed, with a mean error in a change of 0.92 eV, against a bar of 0.35 and 1.76 for predicting no change", "least_change_taken_as_resolved": "0.95 eV"}, "conduction offset": {"bar": "missed, with a mean error in a change of 0.70 eV, against a bar of 0.35 and 1.42 for predicting no change", "least_change_taken_as_resolved": "0.95 eV"}}}, "known_limit": "Our DFT code often warns that a k-mesh, which is shifted off Γ, lacks the crystal's symmetry. For 107 bulk crystals with that warning, the HSE06 gaps were within 0.1 eV of VASP's. Its effect on the slabs is untested.", "warnings": ["Spin–orbit coupling may close or invert TlInS₂'s gap, which these edges don't allow for, so they may be out by a few tenths of an eV.", "Nothing tests how far the two crystals would react in time, or whether this interface could be grown. Other faces, endings or oxygen contents can give very different values."], "caution": "Some of these results are doubtful; see the notes after them.", "substrate": {"formula": "Ba2ZnAs2", "space_group": "Ibam", "lattice_lengths_A": [6.881, 13.437, 6.543], "face": "(110)", "cells_in_the_ending": 1, "outer_planes_before_relaxing": "Ba, As at 0.8 Å, Ba at 1.7 Å, As at 2.1 Å", "on_the_relaxed_bare_face": "each element's outermost atom lies at a depth of 0.0 Å for Ba, 0.7 Å for As and 2.6 Å for Zn", "hse06_gap_eV": 1.12, "r2scan_rvv10_gap_without_spin_orbit_coupling_eV": 0.87, "spin_orbit_coupling_included": true, "bare_ionisation_energy_eV": 2.54, "bare_electron_affinity_eV": 1.42}, "film": {"formula": "TlInS2", "space_group": "P6_3/mmc", "lattice_lengths_A": [3.842, 3.842, 14.867], "face": "(0001)", "cells_in_the_ending": 2, "outer_planes_before_relaxing": "Tl, S₂ at 2.3 Å", "on_the_relaxed_bare_face": "each element's outermost atom lies at a depth of 0.0 Å for Tl, 1.9 Å for S and 3.4 Å for In", "note": "The lattice lengths are the unstrained crystal's, and the bare levels the strained film's.", "hse06_gap_eV": 0.78, "r2scan_rvv10_gap_without_spin_orbit_coupling_eV": 0.55, "spin_orbit_coupling_included": true, "bare_ionisation_energy_eV": 4.28, "bare_electron_affinity_eV": 3.5}, "fit": "8 cells of TlInS₂(0001) on 2 of Ba₂ZnAs₂(110), with [01-10] along [001], in 98.8 Å² and 176 atoms; the film is strained by −1.7% and −1.8% in the plane and +1.3% along its normal", "values": {"valence_offset_eV": -0.69, "conduction_offset_eV": -1.03, "work_of_separation_J_per_m2": 0.77, "shortest_distance_across_A": 3.08, "interface_dipole_eV": 1.04, "alignment": "staggered (type II), with the lower conduction edge in TlInS₂ and the higher valence edge in Ba₂ZnAs₂"}, "standard_errors": {"valence_offset_eV": 0.2, "conduction_offset_eV": 0.2, "interface_dipole_eV": 0.2}, "definitions": {"valence_offset_eV": "The film's valence edge less the substrate's.", "conduction_offset_eV": "The film's conduction edge less the substrate's.", "work_of_separation_J_per_m2": "The energy to part the interface into two relaxed slabs, with the film still strained.", "shortest_distance_across_A": "The shortest distance between an atom of the substrate and one of the film.", "interface_dipole_eV": "How far joining raises the film's levels against the substrate's, from where a common vacuum level puts them.", "standard_errors": "Rough allowances for tied endings, a field in a slab, charge in r²SCAN's bands or a semimetal's gap on the k-mesh. They aren't statistical, and leave out the method's own error."}, "search": ["the learned potential PET-MAD, with D3's dispersion, relaxed 32 placings, and has a work of separation of 0.79 J/m² for this one", "Ba₂ZnAs₂ ends, before relaxing and in one cell of its face, in Ba, As at 0.8 Å, Ba at 1.7 Å, As at 2.1 Å", "TlInS₂(0001) is made neutral by a partly filled outer plane, and ends, before relaxing and in 2 cells of its face, in Tl, S₂ at 2.3 Å"], "other_endings": [], "bonding": "shortest distance across 3.08 Å (Tl–As, the film's atom first); contacts within 1.17 times their covalent radii and 0.7 Å of both atoms' shortest: Tl–As 1.0 per nm² at 3.08 Å, S–Ba 5.1 per nm² at 3.18–3.65 Å, Tl–Ba 4.0 per nm² at 3.28–3.82 Å", "structure": {"cell_A": [[6.543, 0.0, 0.0], [0.0, 15.096, 0.0], [0.0, 0.0, 60.48]], "symbols": "Ba As Ba As Zn Zn As Ba As Ba Ba As Ba As Zn Zn As Ba As Ba Ba As Ba As Zn Zn As Ba As Ba Ba As Ba As Zn Zn As Ba As Ba Ba As Ba As Zn Zn As Ba As Ba Ba As Ba As Zn Zn As Ba As Ba Ba As Ba As Zn Zn As Ba As Ba Ba As Ba As Zn Zn As Ba As Ba Tl S S In In S S Tl Tl S S In In S S Tl Tl S S In In S S Tl Tl S S In In S S Tl Tl S S In In S S Tl Tl S S In In S S Tl Tl S S In In S S Tl Tl S S In In S S Tl Tl S S In In S S Tl Tl S S In In S S Tl Tl S S In In S S Tl Tl S S In In S S Tl", "substrate_atoms": 80, "positions_from_the_learned_potential_A": [[6.54, 1.23, 6.93], [3.27, 1.23, 7.6], [3.27, 4.4, 8.47], [6.54, 3.68, 8.91], [1.69, 1.82, 9.52], [4.85, 1.82, 9.53], [3.27, 7.46, 9.99], [6.54, 6.68, 10.36], [3.27, 2.52, 11.37], [6.54, 2.57, 12.17], [3.27, 5.56, 12.86], [6.54, 5.62, 13.69], [3.27, 1.34, 14.56], [0.0, 0.64, 15.0], [4.91, 6.27, 15.58], [1.64, 6.27, 15.58], [3.27, 4.35, 16.15], [0.0, 3.65, 16.59], [0.0, 6.93, 17.47], [3.27, 6.98, 18.3], [3.27, 2.43, 18.98], [6.54, 2.48, 19.81], [6.54, 5.76, 20.69], [3.27, 5.05, 21.13], [4.91, 3.14, 21.7], [1.64, 3.14, 21.7], [3.27, 1.22, 22.28], [0.0, 0.52, 22.72], [0.0, 3.79, 23.6], [3.27, 3.84, 24.42], [0.0, 6.84, 25.11], [3.29, 6.91, 25.94], [6.52, 2.59, 26.85], [3.25, 1.91, 27.17], [4.79, 0.07, 27.96], [1.68, 0.06, 27.91], [0.02, 5.64, 28.39], [3.27, 4.88, 28.5], [6.52, 0.62, 29.7], [3.09, 0.18, 31.1], [3.27, 8.77, 6.93], [6.54, 8.78, 7.6], [6.54, 11.95, 8.47], [3.27, 11.23, 8.91], [4.96, 9.37, 9.52], [1.58, 9.37, 9.53], [6.54, 15.0, 9.99], [3.27, 14.23, 10.36], [6.54, 10.07, 11.37], [3.27, 10.12, 12.17], [0.0, 13.11, 12.86], [3.27, 13.17, 13.69], [6.54, 8.89, 14.56], [3.27, 8.19, 15.0], [1.64, 13.82, 15.58], [4.91, 13.82, 15.58], [6.54, 11.9, 16.15], [3.27, 11.2, 16.59], [3.27, 14.48, 17.47], [6.54, 14.53, 18.3], [0.0, 9.98, 18.98], [3.27, 10.03, 19.81], [3.27, 13.3, 20.69], [0.0, 12.6, 21.13], [1.64, 10.68, 21.7], [4.91, 10.68, 21.7], [6.54, 8.77, 22.28], [3.27, 8.06, 22.72], [3.27, 11.34, 23.6], [6.54, 11.39, 24.42], [3.27, 14.39, 25.11], [6.53, 14.48, 25.93], [3.3, 10.14, 26.87], [0.03, 9.45, 27.21], [1.6, 7.58, 27.9], [5.02, 7.59, 27.97], [3.25, 13.2, 28.37], [6.54, 12.46, 28.47], [3.31, 8.17, 29.7], [0.23, 7.82, 31.05], [4.97, 14.9, 53.55], [2.84, 3.57, 51.57], [6.09, 1.69, 51.6], [0.67, 14.9, 50.11], [3.9, 1.69, 50.13], [1.73, 1.69, 48.65], [5.03, 14.9, 48.66], [2.84, 3.58, 46.36], [6.11, 1.69, 46.36], [1.75, 1.69, 44.07], [5.02, 14.9, 44.07], [0.66, 14.9, 42.6], [3.93, 1.69, 42.6], [2.84, 3.58, 41.13], [6.11, 1.69, 41.13], [1.75, 1.69, 38.83], [5.02, 14.9, 38.83], [2.79, 3.59, 36.48], [6.11, 1.67, 36.46], [0.69, 14.92, 35.01], [3.91, 1.72, 35.04], [1.77, 1.71, 33.52], [5.01, 14.86, 33.53], [0.36, 3.31, 31.11], [4.97, 3.57, 53.55], [2.84, 7.35, 51.57], [6.09, 5.46, 51.6], [0.67, 3.58, 50.11], [3.9, 5.46, 50.13], [1.73, 5.46, 48.65], [5.03, 3.58, 48.66], [2.84, 7.35, 46.36], [6.11, 5.47, 46.36], [1.75, 5.47, 44.07], [5.02, 3.58, 44.07], [0.66, 3.58, 42.6], [3.93, 5.47, 42.6], [2.84, 7.35, 41.13], [6.11, 5.46, 41.13], [1.75, 5.47, 38.83], [5.02, 3.58, 38.83], [2.84, 7.38, 36.5], [6.12, 5.45, 36.5], [0.63, 3.58, 35.0], [3.92, 5.45, 35.13], [1.69, 5.54, 33.55], [5.01, 3.55, 33.57], [3.77, 5.63, 31.67], [4.97, 7.35, 53.55], [2.84, 11.12, 51.57], [6.09, 9.24, 51.6], [0.67, 7.35, 50.11], [3.9, 9.24, 50.13], [1.73, 9.24, 48.65], [5.03, 7.35, 48.66], [2.84, 11.13, 46.36], [6.11, 9.24, 46.36], [1.75, 9.24, 44.07], [5.02, 7.35, 44.07], [0.66, 7.35, 42.6], [3.93, 9.24, 42.6], [2.84, 11.13, 41.13], [6.11, 9.24, 41.13], [1.75, 9.24, 38.83], [5.02, 7.35, 38.83], [2.8, 11.13, 36.43], [6.08, 9.24, 36.45], [0.66, 7.37, 35.08], [3.88, 9.24, 35.0], [1.7, 9.25, 33.5], [4.98, 7.32, 33.57], [3.01, 10.9, 31.16], [4.97, 11.12, 53.55], [2.84, 14.9, 51.57], [6.09, 13.01, 51.6], [0.67, 11.12, 50.11], [3.9, 13.01, 50.13], [1.73, 13.01, 48.65], [5.03, 11.12, 48.66], [2.84, 14.9, 46.36], [6.11, 13.01, 46.36], [1.75, 13.01, 44.07], [5.02, 11.13, 44.07], [0.66, 11.13, 42.6], [3.93, 13.01, 42.6], [2.84, 14.9, 41.13], [6.11, 13.01, 41.13], [1.75, 13.02, 38.83], [5.02, 11.13, 38.83], [2.86, 14.9, 36.46], [6.14, 12.99, 36.42], [0.64, 11.11, 34.95], [3.96, 12.99, 35.03], [1.77, 13.1, 33.46], [4.97, 11.07, 33.51], [6.16, 13.1, 31.7]], "relaxed_positions_A": [[6.54, 1.23, 6.93], [3.27, 1.23, 7.6], [3.27, 4.4, 8.47], [6.54, 3.68, 8.91], [1.69, 1.82, 9.52], [4.85, 1.82, 9.53], [3.27, 7.46, 9.99], [6.54, 6.68, 10.36], [3.27, 2.52, 11.37], [6.54, 2.57, 12.17], [3.27, 5.56, 12.86], [6.54, 5.62, 13.69], [3.27, 1.34, 14.56], [0.0, 0.64, 15.0], [4.91, 6.27, 15.58], [1.64, 6.27, 15.58], [3.27, 4.35, 16.15], [0.0, 3.65, 16.59], [0.0, 6.93, 17.47], [3.27, 6.98, 18.3], [3.27, 2.43, 18.98], [6.54, 2.48, 19.81], [6.54, 5.76, 20.69], [3.27, 5.05, 21.13], [4.91, 3.14, 21.7], [1.64, 3.14, 21.7], [3.27, 1.22, 22.28], [0.0, 0.52, 22.72], [0.0, 3.79, 23.6], [3.27, 3.84, 24.42], [0.0, 6.84, 25.11], [3.29, 6.92, 25.94], [6.52, 2.59, 26.86], [3.25, 1.91, 27.25], [4.81, 0.04, 27.95], [1.67, 0.05, 27.92], [0.03, 5.64, 28.45], [3.27, 4.89, 28.49], [6.5, 0.63, 29.74], [3.16, 0.28, 31.01], [3.27, 8.77, 6.93], [6.54, 8.78, 7.6], [6.54, 11.95, 8.47], [3.27, 11.23, 8.91], [4.96, 9.37, 9.52], [1.58, 9.37, 9.53], [6.54, 15.0, 9.99], [3.27, 14.23, 10.36], [6.54, 10.07, 11.37], [3.27, 10.12, 12.17], [0.0, 13.11, 12.86], [3.27, 13.17, 13.69], [6.54, 8.89, 14.56], [3.27, 8.19, 15.0], [1.64, 13.82, 15.58], [4.91, 13.82, 15.58], [6.54, 11.9, 16.15], [3.27, 11.2, 16.59], [3.27, 14.48, 17.47], [6.54, 14.53, 18.3], [0.0, 9.98, 18.98], [3.27, 10.03, 19.81], [3.27, 13.3, 20.69], [0.0, 12.6, 21.13], [1.64, 10.68, 21.7], [4.91, 10.68, 21.7], [6.54, 8.77, 22.28], [3.27, 8.06, 22.72], [3.27, 11.34, 23.6], [6.54, 11.39, 24.42], [3.27, 14.39, 25.11], [6.53, 14.47, 25.93], [3.3, 10.14, 26.87], [0.03, 9.45, 27.27], [1.62, 7.58, 27.91], [5.0, 7.58, 27.95], [3.25, 13.19, 28.43], [6.54, 12.46, 28.48], [3.32, 8.19, 29.73], [0.16, 7.97, 30.96], [4.97, 14.88, 53.48], [2.83, 3.56, 51.51], [6.09, 1.67, 51.54], [0.67, 14.88, 50.05], [3.9, 1.67, 50.07], [1.72, 1.68, 48.59], [5.03, 14.88, 48.6], [2.83, 3.56, 46.3], [6.1, 1.68, 46.3], [1.74, 1.68, 44.0], [5.01, 14.89, 44.0], [0.65, 14.89, 42.54], [3.92, 1.68, 42.54], [2.83, 3.56, 41.07], [6.11, 1.68, 41.07], [1.74, 1.68, 38.77], [5.01, 14.89, 38.77], [2.8, 3.57, 36.5], [6.11, 1.66, 36.47], [0.69, 14.91, 35.0], [3.91, 1.7, 35.03], [1.77, 1.69, 33.54], [5.01, 14.85, 33.54], [0.42, 3.36, 31.09], [4.97, 3.56, 53.48], [2.83, 7.33, 51.51], [6.09, 5.45, 51.54], [0.67, 3.56, 50.05], [3.9, 5.45, 50.07], [1.72, 5.45, 48.59], [5.03, 3.56, 48.6], [2.83, 7.34, 46.3], [6.1, 5.45, 46.3], [1.74, 5.45, 44.0], [5.01, 3.57, 44.0], [0.65, 3.56, 42.54], [3.92, 5.45, 42.54], [2.83, 7.34, 41.07], [6.11, 5.45, 41.07], [1.74, 5.45, 38.77], [5.01, 3.57, 38.77], [2.84, 7.36, 36.5], [6.11, 5.44, 36.5], [0.63, 3.56, 34.98], [3.91, 5.43, 35.09], [1.7, 5.52, 33.57], [5.01, 3.52, 33.56], [3.76, 5.69, 31.63], [4.97, 7.33, 53.48], [2.83, 11.11, 51.51], [6.09, 9.22, 51.54], [0.67, 7.34, 50.05], [3.9, 9.22, 50.07], [1.72, 9.22, 48.59], [5.03, 7.34, 48.6], [2.83, 11.11, 46.3], [6.1, 9.23, 46.3], [1.74, 9.23, 44.0], [5.01, 7.34, 44.0], [0.65, 7.34, 42.54], [3.92, 9.23, 42.54], [2.83, 11.11, 41.07], [6.11, 9.22, 41.07], [1.74, 9.23, 38.77], [5.01, 7.34, 38.77], [2.8, 11.13, 36.44], [6.08, 9.23, 36.46], [0.65, 7.36, 35.06], [3.88, 9.23, 34.98], [1.69, 9.23, 33.51], [4.99, 7.31, 33.56], [2.96, 10.95, 31.15], [4.97, 11.11, 53.48], [2.83, 14.88, 51.51], [6.09, 13.0, 51.54], [0.67, 11.11, 50.05], [3.9, 13.0, 50.07], [1.72, 13.0, 48.59], [5.03, 11.11, 48.6], [2.83, 14.89, 46.3], [6.1, 13.0, 46.3], [1.74, 13.0, 44.0], [5.01, 11.11, 44.0], [0.65, 11.11, 42.54], [3.92, 13.0, 42.54], [2.83, 14.89, 41.07], [6.11, 13.0, 41.07], [1.74, 13.0, 38.77], [5.01, 11.11, 38.77], [2.86, 14.88, 36.48], [6.13, 12.98, 36.43], [0.64, 11.1, 34.94], [3.95, 12.97, 35.01], [1.77, 13.09, 33.49], [4.97, 11.05, 33.5], [6.2, 13.16, 31.68]], "largest_force_eV_per_A": 0.034}, "notes_on_the_results": {"warnings": ["TlInS₂'s bare levels, and so the dipole, are those of its partly filled plane, and may be far from a real surface's. So may the line-up, where the crystals hardly bond.", "In r²SCAN's narrower gaps the two crystals' bands overlap, so charge that passes between them may make the offsets too small.", "The joined cell has rearranged, moving an atom of Tl in TlInS₂ by 3.6 Å, and another search could end elsewhere.", "Alone, the slab of TlInS₂ has rearranged, moving an atom of Tl by 3.7 Å, much as in the joined cell. Its bare levels are that slab's, and the work is measured against it."]}, "run_times": ["structure search with the learned potential PET-MAD and D3 (176 atoms): 405 s on 16 vCPUs (AMD EPYC).", "r²SCAN+rVV10 potentials and edges of a bulk crystal in our DFT code, 2 runs (8 to 10 atoms): 5 to 11 s each on 16 vCPUs (AMD EPYC).", "HSE06 band edges of a bulk crystal in our DFT code, 2 runs (8 to 10 atoms): 12 to 13 s each on 16 vCPUs (AMD EPYC).", "r²SCAN+rVV10 relaxation of a slab in our DFT code, 3 runs (80 to 176 atoms): 175 to 1,453 s each on 16 vCPUs (AMD EPYC, Intel Xeon).", "r²SCAN+rVV10 single point of a slab in our DFT code, 3 runs (80 to 176 atoms): 75 to 387 s each on 16 vCPUs (AMD EPYC, Intel Xeon)."]}